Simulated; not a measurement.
{"formula": "In2SiF6", "space_group": "Fmmm", "property": "effective masses", "method": {"name": "r²SCAN+rVV10 without spin–orbit coupling or phonons, as the bare bands' conductivity masses, averaged over each edge's carriers at 300 K", "program": "The DFT code and BoltzTraP2 26.3.1", "known_error": "In our tests against HSE06 with spin–orbit coupling, r²SCAN's mean masses were 8% off for the electrons of 12 semiconductors and 13% off for the holes of nine, which were mostly too light."}, "notes": ["The layers lie in the ab plane.", "A carrier's mass is the harmonic mean over directions.", "The distance to the next band is the least at one k-point, among the states within 0.1 eV of the edge.", "Spin–orbit coupling on its heavy atoms can change the masses markedly.", "Coordinates of k are in the reciprocal axes of the conventional cell.", "The remaining notes are on the crystal's structure and ground state.", "The gap of a halide in r²SCAN+rVV10 is typically 25 to 35% too narrow, by our tests."], "structure": {"cell": {"a": 6.041, "b": 7.084, "c": 13.273}, "sites": [["In", "8i", 0, 0, 0.3417], ["Si", "4a", 0, 0, 0], ["F", "8g", 0.2837, 0, 0], ["F", "16m", 0, 0.1666, 0.0906]], "relaxed_in": "r²SCAN+rVV10", "starting_structure": "a guess, made by putting other elements into another crystal's structure, and relaxing or resizing it with learned potentials"}, "values": {"electron_mass_mₑ": 1.0, "electron_masses_by_direction_mₑ": {"along a": 0.53, "along b": 1.6, "along c": 2.3}, "electron_mass_within_layers_mₑ": 0.79, "electron_density_of_states_mass_mₑ": 1.2, "effective_density_of_conduction_states_at_300_K_per_cm3": 3.4e+19, "conduction_bottom_at": "zone-boundary point k = (0, 1, 1)", "distance_to_the_next_conduction_band_eV": 0.35, "hole_mass_mₑ": 0.84, "hole_masses_by_direction_mₑ": {"along c": 0.49, "along a": 0.72, "along b": 5.9}, "hole_mass_within_layers_mₑ": 1.3, "hole_density_of_states_mass_mₑ": 1.5, "effective_density_of_valence_states_at_300_K_per_cm3": 4.8e+19, "valence_top_at": "Γ", "distance_to_the_next_valence_band_eV": 2.36}, "ground_state": {"method": "r²SCAN+rVV10", "program": "dft", "energy_above_hull_meV_per_atom": 0, "magnetic_order": "none"}, "notes_on_the_results": {"notes": ["The remaining notes are on the crystal's structure and ground state.", "The crystal's relaxation began in space group C2/m with 9 atoms in the primitive cell, and ended within 0.03 Å of the higher symmetry of space group Fmmm."]}, "run_times": {"this_property": ["r²SCAN+rVV10 single point with band energies, 5 runs (9 atoms, 72 k-points): from 7 s (bands at 107 k-points) to 11 s (bands at 262 k-points) on 16 vCPUs (AMD EPYC), summing to 47 s.", "BoltzTraP2, band interpolation and Boltzmann transport (9 atoms, 3 bands, 620 irreducible k-points): 7 s on 4 vCPUs (Intel Xeon).", "Together these used 13 vCPU-minutes."]}}